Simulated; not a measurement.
{"series": "Ordered monolayers: R = 1H,1H,2H,2H-perfluorohexyl; bare Ta(110); 3.26 molecules per nm²", "what_changes": "the head", "about": "These values are gathered from the members' own records, and the series may have further members that aren't given here. A pair of members is compared in the methods that have both. The methods disagree on it if two put it in opposite orders, each by more than any stated margin, and it's otherwise too close to tell if one is within that margin. Signs are counted likewise. A percentage is null where the mean size is within the margin. Agreement between methods doesn't show that they're right.", "quantities": [{"quantity": "the energy of the equation, per molecule, in eV", "methods_and_checks": ["Plane-wave PAW DFT in VASP 6.6.1, at 0 K with no vibrations. rev-vdW-DF2 relaxed the structures, and r²SCAN+rVV10, optB88-vdW and BEEF-vdW are single points on those. These calculations missed our marks against measured monolayers, as their changes of work function are off by 69 to 87%, mostly too negative, and their energies are unchecked. A second, harder search of 55 random layers found a packing over 0.1 eV lower for 3 of them, by up to 0.3 eV (16%). It moved their changes of work function, which depend strongly on the packing, by about 0.14 eV (12%) on average, and by up to 1.6 eV."], "members": [{"member": "R–COOH → RCOO* + ½ H₂", "note": "A carboxylate has bent over, and binds through its carbon too, with two single C–O bonds. Its dipole is unlike the upright form's.", "rev-vdW-DF2": -4.09, "r²SCAN+rVV10": -4.58, "optB88-vdW": -4.39, "BEEF-vdW": -3.69}, {"member": "R–PO(OH)₂ → RPO₃H* + ½ H₂", "rev-vdW-DF2": -3.44, "r²SCAN+rVV10": -3.89, "optB88-vdW": -3.8, "BEEF-vdW": -3.09}, {"member": "R–SH → RS* + ½ H₂", "rev-vdW-DF2": -3.36, "r²SCAN+rVV10": -3.81, "optB88-vdW": -3.53, "BEEF-vdW": -3.16}], "agreement": {"margin": 0.1, "all methods": {"on_each_member's_sign": {"agree": 3, "disagree": 0}, "on_each_pair's_order": {"agree": 2, "disagree": 0, "too_close_to_tell": 1}}, "r²SCAN+rVV10 against rev-vdW-DF2": {"on_each_member's_sign": {"agree": 3, "disagree": 0}, "on_each_pair's_order": {"agree": 2, "disagree": 0, "too_close_to_tell": 1}, "mean_difference": -0.463, "mean_absolute_difference_as_percent_of_the_mean_size": 12.8, "mean_absolute_difference_in_changes_between_members_as_percent_of_their_mean_size": 5.5}, "optB88-vdW against rev-vdW-DF2": {"on_each_member's_sign": {"agree": 3, "disagree": 0}, "on_each_pair's_order": {"agree": 2, "disagree": 0, "too_close_to_tell": 1}, "mean_difference": -0.277, "mean_absolute_difference_as_percent_of_the_mean_size": 7.6, "mean_absolute_difference_in_changes_between_members_as_percent_of_their_mean_size": 26.0}, "BEEF-vdW against rev-vdW-DF2": {"on_each_member's_sign": {"agree": 3, "disagree": 0}, "on_each_pair's_order": {"agree": 2, "disagree": 0, "too_close_to_tell": 1}, "mean_difference": 0.317, "mean_absolute_difference_as_percent_of_the_mean_size": 8.7, "mean_absolute_difference_in_changes_between_members_as_percent_of_their_mean_size": 27.4}}}, {"quantity": "the change of work function, in eV", "methods_and_checks": ["Plane-wave PAW DFT in VASP 6.6.1, at 0 K with no vibrations. rev-vdW-DF2 relaxed the structures, and r²SCAN+rVV10, optB88-vdW and BEEF-vdW are single points on those. These calculations missed our marks against measured monolayers, as their changes of work function are off by 69 to 87%, mostly too negative, and their energies are unchecked. A second, harder search of 55 random layers found a packing over 0.1 eV lower for 3 of them, by up to 0.3 eV (16%). It moved their changes of work function, which depend strongly on the packing, by about 0.14 eV (12%) on average, and by up to 1.6 eV."], "members": [{"member": "R–COOH → RCOO* + ½ H₂", "note": "A carboxylate has bent over, and binds through its carbon too, with two single C–O bonds. Its dipole is unlike the upright form's.", "rev-vdW-DF2": 0.38, "r²SCAN+rVV10": 0.23, "optB88-vdW": 0.44, "BEEF-vdW": 0.47}, {"member": "R–PO(OH)₂ → RPO₃H* + ½ H₂", "rev-vdW-DF2": -2.22, "r²SCAN+rVV10": -2.43, "optB88-vdW": -2.2, "BEEF-vdW": -2.16}, {"member": "R–SH → RS* + ½ H₂", "rev-vdW-DF2": -0.08, "r²SCAN+rVV10": -0.2, "optB88-vdW": -0.04, "BEEF-vdW": 0.01}], "agreement": {"margin": 0.3, "all methods": {"on_each_member's_sign": {"agree": 1, "disagree": 0, "too_close_to_tell": 2}, "on_each_pair's_order": {"agree": 3, "disagree": 0}}, "r²SCAN+rVV10 against rev-vdW-DF2": {"on_each_member's_sign": {"agree": 1, "disagree": 0, "too_close_to_tell": 2}, "on_each_pair's_order": {"agree": 3, "disagree": 0}, "mean_difference": -0.16, "mean_absolute_difference_as_percent_of_the_mean_size": 17.9, "mean_absolute_difference_in_changes_between_members_as_percent_of_their_mean_size": 3.5}, "optB88-vdW against rev-vdW-DF2": {"on_each_member's_sign": {"agree": 2, "disagree": 0, "too_close_to_tell": 1}, "on_each_pair's_order": {"agree": 3, "disagree": 0}, "mean_difference": 0.04, "mean_absolute_difference_as_percent_of_the_mean_size": 4.5, "mean_absolute_difference_in_changes_between_members_as_percent_of_their_mean_size": 1.5}, "BEEF-vdW against rev-vdW-DF2": {"on_each_member's_sign": {"agree": 2, "disagree": 0, "too_close_to_tell": 1}, "on_each_pair's_order": {"agree": 3, "disagree": 0}, "mean_difference": 0.08, "mean_absolute_difference_as_percent_of_the_mean_size": 9.0, "mean_absolute_difference_in_changes_between_members_as_percent_of_their_mean_size": 1.2}}}]}